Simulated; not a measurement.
{"property": "wetting of a surface by a metal: the energies of its first pseudomorphic layers", "metal": "W", "substrate": "bare ZrN(100)", "series": ["Whole layers on bare ZrN(100), by the metal", "Whole layers of W, by the substrate"], "slab": "The slab was cut from the bulk crystal, with 8 atomic layers. The lowest 2 are held at the bulk's places. Its cell has 16 atoms. ", "method": "Plane-wave PAW DFT, with a dipole correction, a 15×15 k-mesh and 0.15 eV of Gaussian smearing, from which the energies are extrapolated to none. r²SCAN+rVV10 (cutoff 510 eV) chose the structures. PBEsol (510 eV), rev-vdW-DF2 (510 eV) and RPBE (510 eV) relaxed those again wherever they give a value, with no wider search. All are on r²SCAN+rVV10's lattice. In the DFT code each final energy had a search for lower electronic states with collinear spins, which doesn't try every magnetic order. There is no spin–orbit, zero-point or thermal term, and no vibrations were calculated. The free atom is in each method's lowest state, which needn't be the real atom's.", "search": "Each layer has one atom in the face's smallest cell. It was relaxed from several symmetric places on each of the lowest stacks so far. Each method then relaxed the best again from a shifted start with no symmetry, while the other places may be saddles. The face's smallest cell allows nothing with a longer period, such as a slightly denser or looser layer, a dislocation, a ripple, or an alloy or antiferromagnetic order within a layer, any of which could lie lower. The clean face is unreconstructed too, which favours wetting where the real one reconstructs.", "definitions": "A layer's energy is the best stack's with it less the best without it, for each atom, over the unstrained bulk metal. If the first is negative, a whole layer is lower than large islands on this bare surface, so the metal wets it in equilibrium. If it's positive, this pseudomorphic layer alone doesn't wet.", "known_errors": "This method missed our own mark against measurements. In r²SCAN+rVV10 the first layer's sign gave the observed growth in 29 of 35 pairs, and wrongly said 'wets' in 1 and 'does not wet' in 5, while guessing that metals alone are wetted gets 29. Most of the latter misses are cobalt's. Real growth needn't be in equilibrium, and no nitride or carbide was among those pairs. On twelve of their own faces, metals' layers, which should be zero, were within 0.04 eV of it (about 1% of their cohesive energies). The smallest cell can hold a layer that isn't stable. ", "layers'_energies_over_the_bulk_metal_eV": {"layer 1": {"r²SCAN+rVV10": 2.82, "PBEsol": 2.76, "rev-vdW-DF2": 2.62, "RPBE": 2.68}, "layer 2": {"r²SCAN+rVV10": -1.03, "PBEsol": -1.07, "rev-vdW-DF2": -1.05, "RPBE": -1.01}, "layer 3": {"r²SCAN+rVV10": 0.52, "PBEsol": 0.49, "rev-vdW-DF2": 0.47, "RPBE": 0.46}}, "agreement_on_the_sign": {"layer 1": "all 4 methods agree", "layer 2": "all 4 methods agree", "layer 3": "all 4 methods agree"}, "first_layer's_change_of_the_surface_energy_J_per_m2": {"r²SCAN+rVV10": 4.32, "PBEsol": 4.22, "rev-vdW-DF2": 4.01, "RPBE": 4.1}, "first_layer's_binding_against_free_atoms_eV": {"r²SCAN+rVV10": 5.53, "PBEsol": 6.38, "rev-vdW-DF2": 6.11, "RPBE": 4.98}, "free_atom's_unpaired_electrons": {"r²SCAN+rVV10": 6.0, "PBEsol": 6.0, "rev-vdW-DF2": 6.0, "RPBE": 6.0}, "bulk_metal_cohesive_energy_eV": {"r²SCAN+rVV10": 8.35, "PBEsol": 9.14, "rev-vdW-DF2": 8.73, "RPBE": 7.66}, "in_r²SCAN+rVV10": {"surface_cell_ang": [[2.693, -1.795], [1.795, 2.693]], "bulk_metal": "bcc, with a = 3.162 Å", "principal_strains_of_the_layers_percent": {"against its own bcc (100)": [2.4, 2.4]}, "clean_slab": {"work_function_eV": 2.23}, "with 1 layer": {"neighbours_beneath_from_the_first_layer_up": ["1 N at 2.00 Å, and straight above N at a depth of 2.00 Å"], "top_layer's_other_places_over_this_one_eV": {"2 N at 2.26 Å": 1.97, "1 Zr at 2.65 Å, and straight above Zr at a depth of 2.65 Å": 2.31}, "bader_charges_from_the_first_layer_up_e": [-0.05], "Hirshfeld_moments_from_the_first_layer_up_muB": [1.37], "top_layer's_d_band_centre_within_-10_to_8_eV_of_the_Fermi_level_eV": 0.17, "work_function_eV": 4.16, "atoms_ang": ["Zr 0.000 0.000 2.000", "N 2.244 0.449 2.000", "N 0.000 0.000 4.289", "Zr 2.244 0.449 4.289", "Zr 0.000 0.000 6.579", "N 2.244 0.449 6.588", "N 0.000 0.000 8.867", "Zr 2.244 0.449 8.875", "Zr 0.000 0.000 11.173", "N 2.244 0.449 11.145", "N 0.000 0.000 13.472", "Zr 2.244 0.449 13.425", "Zr 0.000 0.000 15.748", "N 2.244 0.449 15.744", "Zr 2.244 0.449 18.092", "N 0.000 0.000 17.945", "W 0.000 0.000 19.950"]}, "with 2 layers": {"neighbours_beneath_from_the_first_layer_up": ["1 N at 2.15 Å, and straight above N at a depth of 2.15 Å", "4 W at 2.61 Å, and straight above Zr at a depth of 3.24 Å"], "bader_charges_from_the_first_layer_up_e": [0.05, -0.14], "Hirshfeld_moments_from_the_first_layer_up_muB": [-0.02, 0.09], "top_layer's_d_band_centre_within_-10_to_8_eV_of_the_Fermi_level_eV": 0.16, "work_function_eV": 4.24, "atoms_ang": ["Zr 0.000 0.000 2.000", "N 2.244 0.449 2.000", "N 0.000 0.000 4.289", "Zr 2.244 0.449 4.289", "Zr 0.000 0.000 6.587", "N 2.244 0.449 6.583", "N 0.000 0.000 8.872", "Zr 2.244 0.449 8.873", "Zr 0.000 0.000 11.171", "N 2.244 0.449 11.154", "N 0.000 0.000 13.457", "Zr 2.244 0.449 13.441", "Zr 0.000 0.000 15.729", "N 2.244 0.449 15.773", "Zr 2.244 0.449 18.109", "N 0.000 0.000 17.946", "W 0.000 0.000 20.093", "W 2.244 0.449 21.344"]}, "with 3 layers": {"neighbours_beneath_from_the_first_layer_up": ["1 N at 2.12 Å, and straight above N at a depth of 2.12 Å", "4 W at 2.73 Å, and straight above Zr at a depth of 3.41 Å", "4 W at 2.67 Å and 1 W at 2.87 Å, and straight above W at a depth of 2.87 Å"], "bader_charges_from_the_first_layer_up_e": [-0.02, 0.09, -0.14], "Hirshfeld_moments_from_the_first_layer_up_muB": [0.07, -0.04, 0.67], "top_layer's_d_band_centre_within_-10_to_8_eV_of_the_Fermi_level_eV": 0.04, "work_function_eV": 4.12, "atoms_ang": ["Zr 0.000 0.000 2.000", "N 2.244 0.449 2.000", "N 0.000 0.000 4.289", "Zr 2.244 0.449 4.289", "Zr 0.000 0.000 6.580", "N 2.244 0.449 6.587", "N 0.000 0.000 8.870", "Zr 2.244 0.448 8.874", "Zr 0.000 -0.001 11.178", "N 2.244 0.448 11.141", "N -0.001 -0.001 13.477", "Zr 2.244 0.448 13.419", "Zr -0.001 -0.001 15.744", "N 2.244 0.448 15.761", "Zr 2.243 0.447 18.138", "N -0.001 -0.001 17.937", "W -0.001 -0.001 20.058", "W 2.243 0.447 21.548", "W 4.487 0.896 22.926"]}}, "run_times": ["r²SCAN+rVV10 relaxation of a clean slab (16 atoms): 335 s on 16 vCPUs (Intel Xeon).", "r²SCAN+rVV10 relaxation of whole layers, with the search for lower states, in the DFT code, 6 runs (17 to 18 atoms): 567 to 1,041 s each on 8 vCPUs (AMD EPYC).", "r²SCAN+rVV10 relaxation of whole layers from a shifted start, with no symmetry, in the DFT code, 4 runs (17 to 18 atoms): 298 to 2,155 s each on 8 vCPUs (AMD EPYC, Intel Xeon).", "PBEsol relaxation of a clean slab (16 atoms): 60 s on 16 vCPUs (Intel Xeon).", "PBEsol relaxation of whole layers, with the search for lower states, in the DFT code, 3 runs (17 to 19 atoms): 136 to 400 s each on 16 vCPUs (AMD EPYC, Intel Xeon).", "PBEsol relaxation of whole layers from a shifted start, with no symmetry, in the DFT code, 3 runs (17 to 19 atoms): 77 to 129 s each on 16 vCPUs (AMD EPYC, Intel Xeon).", "rev-vdW-DF2 relaxation of a clean slab (16 atoms): 21 s on 16 vCPUs (AMD EPYC).", "rev-vdW-DF2 relaxation of whole layers, with the search for lower states, in the DFT code, 3 runs (17 to 19 atoms): 202 to 718 s each on 16 vCPUs (Intel Xeon).", "rev-vdW-DF2 relaxation of whole layers from a shifted start, with no symmetry, in the DFT code, 3 runs (17 to 19 atoms): 55 to 86 s each on 16 vCPUs (AMD EPYC).", "RPBE relaxation of a clean slab (16 atoms): 52 s on 16 vCPUs (Intel Xeon).", "RPBE relaxation of whole layers, with the search for lower states, in the DFT code, 3 runs (17 to 19 atoms): 105 to 816 s each on 16 vCPUs (AMD EPYC, Intel Xeon).", "RPBE relaxation of whole layers from a shifted start, with no symmetry, in the DFT code, 3 runs (17 to 19 atoms): 70 to 285 s each on 16 vCPUs (AMD EPYC, Intel Xeon).", "r²SCAN+rVV10 relaxation of whole layers, with the search for lower states, in the DFT code, 2 runs (19 atoms): 1,108 to 4,700 s each on 16 vCPUs (AMD EPYC, Intel Xeon).", "r²SCAN+rVV10 relaxation of whole layers from a shifted start, with no symmetry, in the DFT code, 3 runs (19 atoms): 282 to 721 s each on 16 vCPUs (AMD EPYC, Intel Xeon).", "r²SCAN+rVV10 single point of a clean slab, with the search for lower states, in the DFT code (16 atoms): 161 s on 16 vCPUs (AMD EPYC).", "r²SCAN+rVV10 states of a free atom in the DFT code (1 atoms): 32 s on 8 vCPUs (AMD EPYC).", "r²SCAN+rVV10 relaxation of a bulk metal in the DFT code (1 atoms): 8 s on 8 vCPUs (AMD EPYC).", "PBEsol single point of a clean slab, with the search for lower states, in the DFT code (16 atoms): 219 s on 16 vCPUs (Intel Xeon).", "PBEsol states of a free atom in the DFT code (1 atoms): 14 s on 8 vCPUs (AMD EPYC).", "PBEsol relaxation of a bulk metal in the DFT code (1 atoms): 8 s on 8 vCPUs (AMD EPYC).", "rev-vdW-DF2 single point of a clean slab, with the search for lower states, in the DFT code (16 atoms): 340 s on 16 vCPUs (Intel Xeon).", "rev-vdW-DF2 states of a free atom in the DFT code (1 atoms): 27 s on 8 vCPUs (AMD EPYC).", "rev-vdW-DF2 relaxation of a bulk metal in the DFT code (1 atoms): 9 s on 8 vCPUs (AMD EPYC).", "RPBE single point of a clean slab, with the search for lower states, in the DFT code (16 atoms): 247 s on 16 vCPUs (Intel Xeon).", "RPBE states of a free atom in the DFT code (1 atoms): 16 s on 8 vCPUs (AMD EPYC).", "RPBE relaxation of a bulk metal in the DFT code (1 atoms): 8 s on 8 vCPUs (AMD EPYC)."]}